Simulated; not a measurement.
{"series": "Pairs of B on a site of C with a defect on a site of Si in 3C-SiC, at the charge -1", "what_changes": "the partner", "about": "These values are gathered from the members' own records, and the series may have further members that aren't given here. A pair of members is compared in the methods that have both. The methods disagree on it if two put it in opposite orders, each by more than any stated margin, and it's otherwise too close to tell if one is within that margin. Signs are counted likewise. A percentage is null where the mean size is within the margin. Agreement between methods doesn't show that they're right.", "quantities": [{"quantity": "the relaxation volume with the Fermi level tied to the valence band's edge, in Å³", "methods_and_checks": ["Plane-wave PAW DFT, from supercells' stresses, with each method on its own lattice. Against measurements, and as a share of their mean size, HSE06 missed the volumes of 12 dopants in Si, Ge, GaAs and diamond by 20% on average, the pressure shifts of 16 levels in Si, Ge, GaAs and InP by 19%, and the traceless dipoles of 6 defects in Si and diamond by 26%, with every clear sign right. Most of those levels' shifts are largely the band's own. No other host was checked, and so no oxide or nitride."], "members": [{"member": "Al on a site of Si", "HSE06": 8.5, "DD-r²SCAN": 8.5, "r²SCAN": 8.4}, {"member": "B on a site of Si", "HSE06": -1.1, "DD-r²SCAN": -0.8, "r²SCAN": -1.0}], "agreement": {"margin": 0.7, "all methods": {"on_each_member's_sign": {"agree": 2, "disagree": 0}, "on_each_pair's_order": {"agree": 1, "disagree": 0}}, "DD-r²SCAN against HSE06": {"on_each_member's_sign": {"agree": 2, "disagree": 0}, "on_each_pair's_order": {"agree": 1, "disagree": 0}, "mean_difference": 0.15, "mean_absolute_difference_as_percent_of_the_mean_size": 3.1, "mean_absolute_difference_in_changes_between_members_as_percent_of_their_mean_size": 3.1}, "r²SCAN against HSE06": {"on_each_member's_sign": {"agree": 2, "disagree": 0}, "on_each_pair's_order": {"agree": 1, "disagree": 0}, "mean_difference": 0.0, "mean_absolute_difference_as_percent_of_the_mean_size": 2.1, "mean_absolute_difference_in_changes_between_members_as_percent_of_their_mean_size": 2.1}}}]}